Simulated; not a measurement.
{"material": "amorphous Si₄₇Y₃₈Mg₁₅ oxide", "family": "silicate, aluminate and oxynitride glasses", "design": {"Al": 0, "Mg": 15, "Sr": 0, "La": 0, "Y": 38, "Sc": 0, "Ta": 0, "Ti": 0, "nitrogen": 0}, "nominal_atomic_percent": {"Si": 17.67, "Y": 14.29, "Mg": 5.64, "O": 62.41}, "method": "One small cell of this glass, which a learned potential quenched from the melt. r²SCAN in the DFT code relaxed the atoms without spin, in a cell whose volume the potential had set, and HSE06 was run on the result. A gap lies between a cell's highest filled and lowest empty levels at Γ, so tail and defect states count. The formation energy is from the elements' crystals and O₂ and N₂ molecules, with no correction. The quench is many orders of magnitude faster than any real melt's, and the glass has no hydrogen or pores, so a deposited film may be denser or lighter. This composition may crystallise or unmix when it is really melted.", "check_against_measurements": "None of these values has been checked against measurements.", "atoms_in_the_cell": {"Mg": 4, "O": 50, "Si": 14, "Y": 12}, "shows_crystalline_order": false, "formation_energy_ev_per_atom": -3.274, "r2scan_gap_ev": 4.592, "hse06_gap_ev": 5.677, "relaxation": {"converged": true, "steps": 7, "energy_change_ev": -0.112, "largest_force_left_ev_per_angstrom": 0.04}, "structure_from_the_learned_potential": {"cubic_cell_side_angstrom": 10.209, "positions_angstrom": {"Mg": [[2.184, 10.054, 3.362], [2.124, 9.972, 10.023], [9.478, 5.162, 9.17], [4.145, 2.28, 8.259]], "O": [[9.469, 6.617, 0.289], [1.585, 7.982, 10.134], [1.096, 5.627, 8.526], [9.252, 0.338, 0.951], [7.877, 3.82, 6.398], [9.627, 9.362, 6.326], [4.014, 9.483, 0.482], [6.599, 0.255, 0.429], [1.292, 6.032, 1.859], [3.781, 5.586, 8.939], [2.024, 8.208, 3.78], [3.961, 0.937, 3.717], [7.862, 7.957, 2.905], [9.837, 5.921, 4.277], [2.594, 4.745, 6.69], [6.191, 7.454, 1.0], [5.033, 0.323, 8.448], [9.196, 6.345, 7.382], [7.553, 1.964, 8.376], [9.608, 2.42, 2.093], [3.968, 7.56, 5.687], [3.836, 2.204, 6.171], [8.212, 8.617, 8.654], [5.931, 5.919, 5.978], [0.006, 8.353, 1.991], [2.202, 3.845, 2.597], [1.684, 0.809, 1.649], [2.817, 5.779, 4.173], [1.35, 7.165, 6.032], [4.334, 1.806, 0.067], [6.324, 3.0, 1.568], [7.544, 4.647, 8.86], [2.197, 0.311, 5.345], [2.367, 3.304, 8.891], [8.168, 1.365, 5.546], [6.979, 5.441, 2.518], [5.483, 7.315, 3.685], [9.968, 3.289, 9.754], [4.652, 9.94, 6.149], [6.753, 8.286, 5.958], [2.76, 9.112, 8.074], [5.532, 3.502, 7.568], [5.009, 3.819, 3.617], [1.041, 0.974, 8.898], [9.927, 3.196, 4.797], [0.382, 2.885, 7.232], [0.095, 0.304, 3.601], [7.633, 3.416, 3.802], [5.206, 8.025, 8.21], [3.917, 5.813, 1.651]], "Si": [[6.592, 7.034, 2.526], [5.083, 0.356, 10.13], [8.343, 2.9, 5.136], [4.283, 9.235, 7.621], [3.727, 0.836, 5.349], [0.077, 0.934, 2.074], [0.59, 7.262, 0.992], [7.116, 3.446, 7.836], [2.505, 4.892, 8.315], [2.686, 5.412, 2.553], [5.577, 7.365, 5.307], [2.545, 7.248, 4.942], [0.832, 2.555, 8.762], [6.433, 3.953, 2.848]], "Y": [[9.748, 8.118, 4.166], [10.066, 4.367, 2.832], [0.321, 5.047, 6.199], [8.027, 2.115, 0.378], [0.43, 8.011, 7.884], [8.153, 8.691, 0.684], [0.299, 1.097, 5.833], [7.115, 6.749, 7.795], [4.161, 7.251, 0.01], [4.454, 4.306, 5.726], [3.876, 2.461, 2.114], [7.559, 10.048, 7.099]]}}, "structure_relaxed_by_dft": {"cubic_cell_side_angstrom": 10.209, "positions_angstrom": {"Mg": [[2.171, 10.037, 3.385], [2.143, 9.985, 10.058], [9.49, 5.16, 9.158], [4.131, 2.319, 8.295]], "O": [[9.51, 6.681, 0.213], [1.671, 7.964, 0.003], [1.11, 5.656, 8.508], [9.322, 0.327, 0.914], [7.916, 3.839, 6.436], [9.622, 9.369, 6.358], [4.033, 9.514, 0.492], [6.618, 0.256, 0.397], [1.226, 6.005, 1.882], [3.815, 5.619, 8.91], [2.007, 8.182, 3.746], [3.934, 0.947, 3.755], [7.867, 7.918, 2.869], [9.813, 5.933, 4.278], [2.611, 4.749, 6.684], [6.2, 7.416, 0.977], [4.991, 0.382, 8.462], [9.197, 6.331, 7.37], [7.558, 1.961, 8.367], [9.604, 2.419, 2.104], [3.966, 7.577, 5.644], [3.767, 2.19, 6.207], [8.209, 8.597, 8.633], [5.905, 5.905, 5.961], [0.001, 8.365, 1.983], [2.163, 3.842, 2.622], [1.708, 0.839, 1.679], [2.786, 5.772, 4.177], [1.337, 7.174, 6.008], [4.36, 1.844, 0.109], [6.394, 2.985, 1.555], [7.545, 4.651, 8.863], [2.193, 0.235, 5.384], [2.386, 3.349, 8.899], [8.186, 1.367, 5.582], [7.014, 5.41, 2.512], [5.485, 7.27, 3.649], [9.979, 3.294, 9.741], [4.661, 9.946, 6.169], [6.753, 8.259, 5.905], [2.768, 9.072, 8.099], [5.542, 3.492, 7.545], [4.97, 3.826, 3.551], [1.118, 1.002, 8.919], [9.905, 3.211, 4.797], [0.41, 2.889, 7.232], [0.112, 0.302, 3.598], [7.551, 3.388, 3.868], [5.251, 8.072, 8.216], [3.839, 5.834, 1.648]], "Si": [[6.6, 6.998, 2.5], [5.086, 0.391, 10.138], [8.333, 2.906, 5.172], [4.289, 9.26, 7.653], [3.695, 0.818, 5.382], [0.089, 0.946, 2.08], [0.604, 7.267, 1.008], [7.125, 3.447, 7.847], [2.534, 4.928, 8.306], [2.638, 5.409, 2.562], [5.565, 7.339, 5.267], [2.541, 7.25, 4.925], [0.866, 2.575, 8.762], [6.423, 3.931, 2.837]], "Y": [[9.754, 8.123, 4.146], [10.007, 4.39, 2.837], [0.332, 5.044, 6.19], [8.064, 2.087, 0.356], [0.418, 7.984, 7.887], [8.153, 8.688, 0.679], [0.307, 1.104, 5.841], [7.104, 6.723, 7.756], [4.113, 7.282, 0.013], [4.446, 4.262, 5.701], [3.813, 2.437, 2.134], [7.535, 10.022, 7.085]]}}, "run_times": ["a learned potential's quench at 7 K/ps in LAMMPS, 4 melts to a run, 4 runs (399 to 402 atoms): 3,984 to 4,621 s each on 4 vCPUs (AMD EPYC).", "a learned potential's quench of 6 small cells in LAMMPS (80 atoms): 334 s on 4 vCPUs (AMD EPYC).", "r²SCAN relaxation, 6 runs (77 to 82 atoms): 17 to 51 s each on 16 vCPUs (AMD EPYC, Intel Xeon).", "r²SCAN single point, 6 runs (77 to 82 atoms): 5 to 11 s each on 16 vCPUs (AMD EPYC, Intel Xeon).", "HSE06 single point, 6 runs (77 to 82 atoms): 15 to 22 s each on 16 vCPUs (AMD EPYC, Intel Xeon)."]}